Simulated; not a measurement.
{"formula": "KAtF2", "space_group": "R-3m", "property": "band gap", "method": {"name": "HSE06, without phonons or spin–orbit coupling, but for the values that name the coupling", "program": "dft", "known_error": "We have no test against measurement on compounds of Po or At, and in our tests on 56 of Tl, Pb or Bi, HSE06 without spin–orbit coupling missed the measured gap by 0.5 eV on average, and was usually too wide."}, "notes": ["The change that spin–orbit coupling makes to the gap is from HSE06 made self-consistent with it.", "In our tests on 16 gaps under 4 eV, HSE06 with the coupling was 0.2 eV narrower than measured on average, and it can be 1 eV narrower in an ionic crystal.", "Coordinates of k are in the reciprocal axes of the conventional cell.", "The remaining notes are on the crystal's structure and ground state.", "Nearly all the compounds of At from which the hull is built are copies of like elements' compounds, so a missing competing phase is likelier than usual.", "Spin–orbit coupling, left out unless a result names it, is strong in At. In our r²SCAN tests it raised four astatides' formation energies by 0.2 eV per At atom, lowered KAtF₄'s by as much, and narrowed the astatides' gaps by up to 0.9 eV."], "values": {"band_gap_eV": 2.32, "gap_type": "indirect", "valence_top_at": "Γ", "conduction_bottom_at": "zone-boundary point k = (0, 0, 1.5)", "least_direct_gap_eV": 2.36, "least_direct_gap_at": "zone-boundary point k = (0, 0, 1.5)", "band_gap_with_spin_orbit_eV": 1.71, "gap_type_with_spin_orbit": "indirect, but nearly direct", "least_direct_gap_with_spin_orbit_eV": 1.74}, "structure": {"cell": {"a": 4.414, "c": 19.074}, "sites": [["K", "3a", 0, 0, 0], ["At", "3b", 0, 0, 0.5], ["F", "6c", 0, 0, 0.3847]], "relaxed_in": "r²SCAN", "starting_structure": "a guess, made by putting other elements into another crystal's structure, with its cell estimated from like compounds, by learned potentials and a fit to DFT's volumes"}, "ground_state": {"method": "r²SCAN", "program": "dft", "energy_above_hull_meV_per_atom": 98, "band_gap_eV": 1.49, "band_gap_with_spin_orbit_eV": 0.93, "magnetic_order": "none"}, "run_times": {"this_property": ["HSE06 single point with band energies (4 atoms, 196 k-points, bands at 2 k-points): 27 s on 16 vCPUs (Intel Xeon).", "HSE06 single point (4 atoms, 32 k-points): 8 s on 16 vCPUs (Intel Xeon).", "HSE06+SOC single point (4 atoms, 32 k-points): 33 s on 16 vCPUs (Intel Xeon).", "Together these used 18 vCPU-minutes."]}}